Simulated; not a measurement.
{"formula": "AcPtAl4Si2", "space_group": "P4/mmm", "property": "orbital make-up of the electronic states", "method": {"name": "r²SCAN, with Löwdin's projections of the states", "program": "our DFT code", "known_error": "In our tests on 61 crystals, our DFT code and VASP agreed within 0.05 eV on a centre and 1 point on a share nine times in ten, but another choice of orbitals often changes a share by 10 to 60% of itself, and typically moves a centre by 0.1 eV, or by 0.3 for an early metal's d and 0.7 for a metal's p."}, "notes": ["Our DFT code projects the states on free atoms' orbitals, made orthogonal by Löwdin's method, and our own script averages over energy, so counts and shares are approximate.", "A shell's centre is the mean energy of the middle 80% of its filled states, over all its element's atoms, and its marks are the means around their 10% and 90% points. Its count includes its share of the bonds, so a formally empty shell has one too.", "Energies are from the Fermi level, and states are counted down to −12 eV, or −17 for Ac 6d, Al 3p and Si 3p. A shell may have gaps between its marks, so its centre is a mean and needn't be a level. Weight in a distant band can pull a mark far out, and the centre too.", "Densities of states are of both spins, and are converged to about 5%, except beside narrow peaks and in dips. Those at the Fermi level are averaged over about 0.1 eV, so beside a steep edge they take in its tail.", "The rest of the states lies in shells that aren't named, such as most elements' outer s, or in no orbital, as between the atoms. Most metals' empty p shells aren't projected on, so their neighbours' counts and shares take in part of that weight.", "The d shell of Ac is wide enough to take in part of the neighbours' states, so its weight in the filled states and at the Fermi level can be too high.", "The f shell of Ac is empty in the free atom, so its count is mixed in from other states, and its weight in the filled states and at the Fermi level depends much on the projection.", "These states are calculated without spin–orbit coupling, which would split Pt 5d."], "values": {"filled_shells": {"Ac 6d": {"electrons_per_atom": 2.4, "centre_eV": -3.96, "lower_mark_eV": -9.4, "upper_mark_eV": -0.9}, "Ac 5f": {"electrons_per_atom": 0.6, "centre_eV": -3.32, "lower_mark_eV": -8.2, "upper_mark_eV": -0.5}, "Pt 5d": {"electrons_per_atom": 9.0, "centre_eV": -5.1, "lower_mark_eV": -6.5, "upper_mark_eV": -3.5}, "Al 3p": {"electrons_per_atom": 2.0, "centre_eV": -4.6, "lower_mark_eV": -9.6, "upper_mark_eV": -1.2}, "Si 3p": {"electrons_per_atom": 2.9, "centre_eV": -4.17, "lower_mark_eV": -8.3, "upper_mark_eV": -1.5}}, "states_at_the_fermi_level_per_eV_per_atom": 0.26, "mean_states_per_eV_per_atom_in_ranges_from_the_fermi_level": {"−1.5 to 0 eV": 0.25, "−0.3 to 0 eV": 0.21, "0 to 0.3 eV": 0.35, "0 to 1.5 eV": 0.44}, "shares_at_the_fermi_level_percent": {"Al 3p": 27, "Si 3p": 20, "Ac 6d": 15, "Ac 5f": 8, "Pt 5d": 3, "the rest": 27}, "states_at_the_fermi_level_per_eV_per_atom_of_its_element": {"Ac 6d": 0.31, "Ac 5f": 0.16, "Pt 5d": 0.058, "Al 3p": 0.14, "Si 3p": 0.21}}, "structure": {"cell": {"a": 4.377, "c": 7.912}, "sites": [["Ac", "1a", 0, 0, 0], ["Pt", "1b", 0, 0, 0.5], ["Al", "4i", 0, 0.5, 0.3309], ["Si", "2h", 0.5, 0.5, 0.1492]], "relaxed_in": "r²SCAN", "starting_structure": "a guess, made by putting other elements into another crystal's structure, and relaxing or resizing it with learned potentials"}, "ground_state": {"method": "r²SCAN", "program": "our DFT code", "energy_above_hull_meV_per_atom": 0, "magnetic_order": "none"}, "notes_on_the_results": {"notes": ["Within 1.5 eV of the Fermi level the density of states, per eV and atom and averaged over about 0.1 eV, is highest (0.70) at +1.30 eV. Within 1.5 eV of the Fermi level it is lowest (0.15) at −0.50 eV."]}, "run_times": {"this_property": ["Our DFT code, r²SCAN single point with density of states (8 atoms, 320 k-points, 2,025-point k-mesh for the density of states): 11 s on 16 vCPUs (Intel Xeon)."]}}